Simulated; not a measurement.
{"title": "Diffusion of Ar through Ta₂N, as an interstitial", "series": ["Ar in conducting nitrides, between the sites", "Light impurities in Ta₂N, between the sites"], "method": "Plane-wave PAW DFT in VASP 6.6.1, in a neutral periodic cell of the ideal crystal, of fixed size, with no spin–orbit coupling. The supercells have no spin, though PBEsol tested the guest's main structures for a moment. The learned potentials PET-OMat-S 1.0 and PET-MAD-S 1.6 proposed structures and shaped the optimiser's steps, and give none of the values. r²SCAN relaxed them with quicker settings: a coarse 2×2×2 k-mesh, a smearing of 0.2 eV, a cutoff of 400 eV, and softer PAW datasets, some with fewer semicore shells. Those also gave the guest's force constants, by central differences with the host held still. Its final energies are single points at 500 eV, with the recommended or harder datasets, on a 5×5×5 mesh in the coarse mesh's density (Harris's energy), extrapolated from a smearing of 0.1 eV to none. For those each structure was given any symmetry that it had within 0.1 Å, and stretched to those datasets' lattice, which was relaxed at 800 eV. r²SCAN+rVV10, PBEsol and RPBE gave single points at those structures on the coarse mesh, stretched to each one's own lattice (for r²SCAN+rVV10 only to first order, by the pressure), and take r²SCAN's correction for the mesh and its force constants. Each relaxed its own gases and elements.", "search": "Between them the potentials found 39 forms and tried 115 paths. r²SCAN's runs on those that could matter numbered 31 for single points, 4 for relaxations and 4 for searches for saddles. Each new saddle that converged was followed down to its ends. Twenty random cases were searched again, harder and from another seed but with the same potentials. They gave no path that was over 0.02 eV (1%) lower. The guest may push out a host atom that stays near, but the crystal has no other defect. In a real film, grain boundaries are often much faster than the lattice.", "definitions": "A migration barrier is the highest saddle of the lowest path found on which the guest can travel without end in those directions, over its lowest form. Directions are on the conventional cell's three axes. The diffusivity is a lone interstitial's, from harmonic transition-state theory for each hop found, summed over the crystal's network of them. It counts only the guest's own vibrations, and leaves out the host's, tunnelling, recrossing, expansion, melting and changes of phase. The theory fails where a barrier is under a few kT, and an error of 0.1 eV is 0.75 decades at 400 °C. The activation energy and D₀ are those of the tangent to ln D against 1/kT. The permeability is the interstitials' steady flux times a film's thickness, with 1 bar of each named gas on one side and no guest on the other. It assumes a dilute solution, surfaces in equilibrium with the gases, and that no compound of the guest forms, so under a reactive gas it's only a coefficient, to be scaled down to the guest's real activity. A relaxation volume is the defect's swelling of the crystal at a fixed shape: the rise in the cell's pressure times its volume, over the bulk modulus for an even scaling of the perfect crystal. A free crystal's can differ much where the crystal is anisotropic or its atoms shift under pressure, and a small one even in sign. The strain energy is roughly what the even swelling would release, and hasn't been taken off.", "known_errors": "We found no sound measurement for this sort of guest and host, so these values are unchecked. In tests, a still finer mesh moved barriers by up to 0.04 eV (3%) in eight cases, harder datasets at 600 eV by up to 0.01 eV (1%) in six, and a self-consistent density by as much in five. The fine mesh's own correction can be 0.2 eV (about 10%), so the path that the coarse one chose may not be quite the lowest. The cell's size wasn't tested. Relaxation volumes come from the coarse mesh, and were up to 12% off for five interstitials, and probably about 20% for copper's vacancy, though one doubtful test gave 50%. A hop that seemed to lie well under the highest had only one single point, which can miss its top.", "doubts": ["Some of these results are doubtful; see the notes after them."], "host": {"name": "Ta₂N", "structure": "ε-Fe₂N type, a hexagonal metal with half its octahedral holes filled", "space_group": "P-31m (162)", "r²SCAN lattice constants, Å": [5.297, 5.297, 4.936], "r²SCAN bulk modulus, under a uniform stretch with no relaxation, GPa": 302, "supercell": "108 sites, about 12 Å or more from their images", "formation energy, eV per atom": {"r²SCAN": -1.01, "r²SCAN+rVV10": -1.06, "PBEsol": -1.05, "RPBE": -0.78}, "r²SCAN mean Bader charges, e": {"Ta": 0.9, "N": -1.81}}, "traps": "In r²SCAN, the N vacancy binds this guest by 1.23 eV. That vacancy isn't a plain one: with the guest a host atom leaves its site. In r²SCAN, the Ta vacancy binds this guest by 6.38 eV. With vacancies in equilibrium, r²SCAN has at most about 10^-29 of the guests as interstitials at 400 °C. So a measured diffusivity would be that much lower, unless the guest moves faster with vacancies, which wasn't calculated. Such traps lower the effective diffusivity, but not the steady permeation by interstitials.", "values": {"migration barrier within the (0 0 1) plane, eV": {"static": {"r²SCAN": 0.99, "r²SCAN+rVV10": 0.99, "PBEsol": 0.67, "RPBE": 0.85}, "with zero-point energies": {"r²SCAN": 0.98, "r²SCAN+rVV10": 0.98, "PBEsol": 0.66, "RPBE": 0.84}}, "migration barrier in all three dimensions, eV": {"static": {"r²SCAN": 1.37, "r²SCAN+rVV10": 1.42, "PBEsol": 1.38, "RPBE": 1.19}, "with zero-point energies": {"r²SCAN": 1.37, "r²SCAN+rVV10": 1.42, "PBEsol": 1.38, "RPBE": 1.19}}, "agreement": "r²SCAN, r²SCAN+rVV10, PBEsol and RPBE put the lowest static barrier from 0.67 to 0.99 eV, a spread of 32% of r²SCAN's value.", "diffusivity in the fastest direction": {"direction, in r²SCAN at 400 °C": "within the (0 0 1) plane", "log₁₀ D, with D in m²/s": {"100 °C": {"r²SCAN": -20.6, "r²SCAN+rVV10": -20.4, "PBEsol": -16.1, "RPBE": -18.6}, "400 °C": {"r²SCAN": -14.6, "r²SCAN+rVV10": -14.5, "PBEsol": -12.1, "RPBE": -13.5}, "800 °C": {"r²SCAN": -11.8, "r²SCAN+rVV10": -11.8, "PBEsol": -10.3, "RPBE": -11.1}}, "activation energy at 400 °C, eV": {"r²SCAN": 0.99, "r²SCAN+rVV10": 0.98, "PBEsol": 0.66, "RPBE": 0.85}, "log₁₀ D₀ at 400 °C, with D₀ in m²/s": {"r²SCAN": -7.2, "r²SCAN+rVV10": -7.2, "PBEsol": -7.2, "RPBE": -7.2}}, "diffusivity in the slowest direction": {"direction, in r²SCAN at 400 °C": "along [0 0 1]", "log₁₀ D, with D in m²/s": {"100 °C": {"r²SCAN": -25.3, "r²SCAN+rVV10": -26.1, "PBEsol": -25.4, "RPBE": -22.9}, "400 °C": {"r²SCAN": -17.1, "r²SCAN+rVV10": -17.6, "PBEsol": -17.2, "RPBE": -15.8}, "800 °C": {"r²SCAN": -13.3, "r²SCAN+rVV10": -13.6, "PBEsol": -13.4, "RPBE": -12.5}}, "activation energy at 400 °C, eV": {"r²SCAN": 1.35, "r²SCAN+rVV10": 1.41, "PBEsol": 1.36, "RPBE": 1.18}, "log₁₀ D₀ at 400 °C, with D₀ in m²/s": {"r²SCAN": -7.0, "r²SCAN+rVV10": -7.0, "PBEsol": -7.0, "RPBE": -7.0}}, "log₁₀ of the permeability in the fastest direction, in atoms m⁻¹ s⁻¹": {"under Ar": {"100 °C": {"r²SCAN": -158.8, "r²SCAN+rVV10": -156.5, "PBEsol": -150.6, "RPBE": -160.7}, "400 °C": {"r²SCAN": -81.5, "r²SCAN+rVV10": -80.2, "PBEsol": -77.0, "RPBE": -82.6}, "800 °C": {"r²SCAN": -45.6, "r²SCAN+rVV10": -44.9, "PBEsol": -42.8, "RPBE": -46.3}}}}, "the lowest form, in r²SCAN": {"form": "The guest lies 1.5 Å from the nearest site, which is one of Ta. Sites with no atom of their own within 0.7 Å: Ta (1.5 Å from the guest), Ta (1.5 Å from the guest). An atom of Ta (2.3 Å from the guest) lies off the sites, or shares one. An atom of Ta (2.3 Å from the guest) lies off the sites, or shares one.", "guest's nearest atoms' distances, Å": {"Ta": [2.26, 2.26, 2.75, 2.75, 2.75, 2.75], "N": [2.72, 2.72, 2.85, 2.85, 2.85, 2.85]}, "guest's Bader charge, e": -0.34, "guest's Bader volume, Å³": 13.3, "quanta of the guest's vibrations, meV": [15, 19, 61], "relaxation volume, Å³": 17.6, "strain energy of the fixed cell, eV": 0.2, "atoms around the guest (x y z from it, Å)": "Ta 0.75 -1.30 1.69; Ta -0.75 1.30 -1.69; N 1.36 -2.36 -0.07; N -1.36 2.36 0.07; Ta 0.43 2.41 1.24; Ta 2.30 -0.83 -1.24; Ta -2.30 0.83 1.24; Ta -0.43 -2.41 -1.24; N -1.31 -0.72 -2.43; N 1.31 0.72 2.43; N -1.28 -0.78 2.43; N 1.28 0.78 -2.43; Ta -3.08 -0.77 -1.25; Ta 3.08 0.77 1.25; Ta 2.21 2.28 -1.25; Ta -2.21 -2.28 1.25"}, "the highest saddle for travel within the (0 0 1) plane, in r²SCAN": {"on a hop in which": "the guest moves 1.51 Å", "form": "The guest lies 1.98 Å from the nearest site, which is one of Ta.", "guest's nearest atoms' distances, Å": {"Ta": [2.39, 2.39, 2.44, 2.44, 2.56, 2.56], "N": [2.58, 2.58, 2.9, 2.9]}, "guest's Bader charge, e": -0.51, "guest's Bader volume, Å³": 12.9, "quanta of the guest's vibrations across the path, meV": [33, 44], "relaxation volume, Å³": 17.1, "strain energy of the fixed cell, eV": 0.19, "atoms around the guest (x y z from it, Å)": "Ta -0.64 -1.70 1.54; Ta -1.79 0.29 -1.54; Ta -0.80 1.79 1.45; Ta 1.15 -1.59 -1.45; Ta 2.12 0.21 1.42; Ta 1.24 1.72 -1.42; N 0.22 0.12 2.56; N 0.22 0.14 -2.56; N 0.21 -2.89 -0.02; N -2.40 1.63 0.02; N 2.84 1.64 0.00"}, "the highest saddle for travel in all three dimensions, in r²SCAN": {"on a hop in which": "the guest moves 1.78 Å", "form": "The guest lies 1.71 Å from the nearest site, which is one of Ta.", "guest's nearest atoms' distances, Å": {"Ta": [2.3, 2.32, 2.32, 2.69], "N": [2.39, 2.42, 2.42]}, "guest's Bader charge, e": -0.33, "guest's Bader volume, Å³": 12.8, "quanta of the guest's vibrations across the path, meV": [44, 59], "relaxation volume, Å³": 22.0, "strain energy of the fixed cell, eV": 0.32, "atoms around the guest (x y z from it, Å)": "Ta 0.97 0.00 -2.09; Ta -0.60 -1.94 1.12; Ta -0.60 1.94 1.12; N -1.16 0.00 2.09; N 1.76 1.52 -0.69; N 1.76 -1.52 -0.69; Ta 2.62 0.00 0.58; Ta -2.96 0.00 0.79; Ta -2.00 -1.56 -1.83; Ta -2.00 1.56 -1.83; N -1.05 0.00 -2.99; Ta 0.63 0.00 3.23; N -1.15 3.09 -0.59; N -1.15 -3.09 -0.59"}, "path": {"about": "These hops can be repeated without end, with any steps between forms that differ by under 0.35 Å, which are taken to have no barrier and aren't listed. Energies here are r²SCAN's with the quicker settings, which can be 0.1 eV or more off, over form A, which is the lowest. A form with no energy wasn't fully relaxed in DFT, and its shape may be a learned potential's.", "forms": {"A": {"energy, eV": 0.0, "form": "The guest lies 1.5 Å from the nearest site, which is one of Ta. Sites with no atom of their own within 0.7 Å: Ta (1.5 Å from the guest), Ta (1.5 Å from the guest). An atom of Ta (2.3 Å from the guest) lies off the sites, or shares one. An atom of Ta (2.3 Å from the guest) lies off the sites, or shares one.", "guest's nearest atoms' distances, Å": {"Ta": [2.26, 2.26, 2.75, 2.75, 2.75, 2.75], "N": [2.72, 2.72, 2.85, 2.85, 2.85, 2.85]}}, "B": {"energy, eV": null, "form": "The guest lies 2.13 Å from the nearest site, which is one of Ta.", "guest's nearest atoms' distances, Å": {"Ta": [2.36, 2.36, 2.36, 2.36, 2.37, 2.38], "N": [2.59, 2.6, 3.05]}}}, "hops": [{"from": "A", "to": "B", "in which": "the guest moves 1.51 Å", "top, eV": 0.92}, {"from": "B", "to": "A", "in which": "the guest moves 1.51 Å", "top, eV": 0.92}]}, "notes_on_the_results": {"doubts": ["This crystal has empty places, and in the lowest interstitial at least one of its atoms has left its own site, which may take a high barrier. By the quicker settings, the guest in the undisturbed crystal lies about 0.1 eV higher, and would have a higher solution energy, a stronger binding to vacancies and perhaps a lower barrier, by up to that much.", "The fixed cell holds 0.32 eV of strain with the highest saddle of a further direction, and in a larger one its energy would probably be lower by half of that or more."]}, "run_times": ["a perfect crystal, relaxed in r²SCAN in VASP, 3 runs (1 to 9 atoms): 60 to 1,404 s each on 32 vCPUs (AMD EPYC, Intel Xeon).", "a perfect crystal, relaxed in PBEsol in VASP, 2 runs (1 to 9 atoms): 65 to 1,198 s each on 32 vCPUs (Intel Xeon).", "a perfect crystal, relaxed in RPBE in VASP, 2 runs (1 to 9 atoms): 53 to 1,016 s each on 32 vCPUs (AMD EPYC, Intel Xeon).", "a perfect crystal, relaxed in r²SCAN+rVV10 in VASP, 2 runs (1 to 9 atoms): 73 to 1,318 s each on 32 vCPUs (AMD EPYC).", "a reference gas, relaxed in r²SCAN in VASP, with its vibrations, 2 runs (1 to 2 atoms): 55 to 351 s each on 16 vCPUs (AMD EPYC).", "a reference gas, relaxed in PBEsol in VASP, with its vibrations, 2 runs (1 to 2 atoms): 25 to 131 s each on 16 vCPUs (AMD EPYC, Intel Xeon).", "a reference gas, relaxed in RPBE in VASP, with its vibrations, 2 runs (1 to 2 atoms): 31 to 185 s each on 16 vCPUs (AMD EPYC).", "a reference gas, relaxed in r²SCAN+rVV10 in VASP, with its vibrations, 2 runs (1 to 2 atoms): 80 to 1,448 s each on 16 vCPUs (AMD EPYC, Intel Xeon).", "single points in r²SCAN and r²SCAN+rVV10 in VASP, with Bader charges by critic2, and r²SCAN's levels on the fine mesh, 6 runs (108 to 109 atoms): 2,813 to 8,047 s each on 32 vCPUs (AMD EPYC).", "a PBEsol single point in VASP, on the coarse mesh, 6 runs (108 to 109 atoms): 582 to 1,016 s each on 16 vCPUs (AMD EPYC, Intel Xeon).", "a RPBE single point in VASP, on the coarse mesh, 6 runs (108 to 109 atoms): 808 to 1,156 s each on 16 vCPUs (AMD EPYC, Intel Xeon).", "a search for forms and paths with the learned potential PET-OMat-S 1.0, which only proposes structures (109 atoms): 925 s on 8 vCPUs (AMD EPYC).", "a search for forms and paths with the learned potential PET-MAD-S 1.6, which only proposes structures (109 atoms): 776 s on 8 vCPUs (Intel Xeon).", "the choice of the next runs, with any further paths from the learned potential PET-OMat-S 1.0, 4 runs: 2 to 46 s each on 4 vCPUs (AMD EPYC, Intel Xeon).", "a r²SCAN single point in VASP, to screen a proposed structure, 31 runs (109 atoms): 488 to 1,957 s each on 16 vCPUs (AMD EPYC, Intel Xeon).", "a r²SCAN relaxation in VASP, with the guest's force constants, 4 runs (109 atoms): 2,233 to 8,195 s each on 32 vCPUs (AMD EPYC, Intel Xeon).", "a r²SCAN search for a saddle in VASP, with the guest's force constants and a descent to its ends, 4 runs (109 atoms): 1,577 to 9,504 s each on 32 vCPUs (AMD EPYC, Intel Xeon).", "PBEsol single points in VASP, with and without spin, 2 runs (109 atoms): 1,704 to 1,794 s each on 16 vCPUs (AMD EPYC, Intel Xeon)."]}